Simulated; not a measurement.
{"material": "R-3 La₄Ti₃O₁₂(10-14) on I4mm BaSrTi₂O₆(110) [perovskite (100)]", "family": "junctions of semiconductors and insulators", "design": {"substrate": "BaSrTi2O6", "film": "La4Ti3O12", "fit": 1}, "method": "One abrupt interface between two stoichiometric slabs in vacuum, at 0 K, with the film strained to the substrate. Indices are on the axes of each space group's standard setting. Each crystal was relaxed beforehand in r²SCAN+rVV10 in VASP. The learned potential PET-MAD ranked its faces and endings, and with D3 chose the arrangement, and but for magnetic metals and some other magnets set the film's thinning and inner displacements and each slab's far face, which DFT holds as they are. r²SCAN+rVV10 in our DFT code (PAW, 480 eV, dipole correction) relaxed up to 6 Å on each side of the interface, and the same atoms of each slab alone, for up to three pairs of endings. The values are those of the pair with the highest work of separation less the cost of its two cuts, which is the potential's less what the bare slabs gain in DFT. Band edges are those of the unstrained bulk crystals in HSE06, plus any spin–orbit shift from r²SCAN in VASP, lined up by the atoms' potentials in each slab's middle, and followed to the interface along any field there.", "check_against_measurements": {"summary": "The valence offsets were compared with published measurements on 103 pairs, whatever face was measured, and the conduction offsets on 40, many of them derived from measured gaps. They were 0.91 and 0.93 eV off (root mean square). Half of the valence offsets were within 0.38 eV, but 19 missed by over 1 eV, and the worst by 3.9 eV. Sorted afterwards, those with a face that is said to be made neutral by a partly filled plane, or with a warning of a field, did no better than predicting no change, and those with a gap of over 6 eV were about 1.2 eV off. The work and the dipole are unchecked. About a fifth of the library was added after this comparison: most of its magnets, ordered alloys and semimetals, every crystal of over 24 atoms, and those with Pr, Nd or a noble gas.", "properties": {"valence offset": {"bar": "missed, with a mean error in a change of 0.92 eV, against a bar of 0.35 and 1.76 for predicting no change", "least_change_taken_as_resolved": "0.95 eV"}, "conduction offset": {"bar": "missed, with a mean error in a change of 0.70 eV, against a bar of 0.35 and 1.42 for predicting no change", "least_change_taken_as_resolved": "0.95 eV"}}}, "known_limit": "Our DFT code often warns that a k-mesh, which is shifted off Γ, lacks the crystal's symmetry. For 107 bulk crystals with that warning, the HSE06 gaps were within 0.1 eV of VASP's. Its effect on the slabs is untested.", "warnings": ["BaSrTi₂O₆ is a small ordered cell, which stands for a crystal whose mixed atoms are usually disordered. Its gap and band edges may differ from a random one's by a few tenths of an eV.", "Nothing tests how far the two crystals would react in time, or whether this interface could be grown. Other faces, endings or oxygen contents can give very different values."], "caution": "Some of these results are doubtful; see the notes after them.", "substrate": {"formula": "BaSrTi2O6", "space_group": "I4mm", "lattice_lengths_A": [5.577, 5.577, 7.928], "face": "(110)", "cells_in_the_ending": 1, "outer_planes_before_relaxing": "Ti₂O₄, BaSrO₂ at 2.0 Å", "on_the_relaxed_bare_face": "each element's outermost atom lies at a depth of 0.0 Å for O, 0.1 Å for Ti, 1.8 Å for Sr and 1.9 Å for Ba", "hse06_gap_eV": 3.31, "r2scan_rvv10_gap_without_spin_orbit_coupling_eV": 2.23, "spin_orbit_coupling_included": true, "bare_ionisation_energy_eV": 7.32, "bare_electron_affinity_eV": 4.01}, "film": {"formula": "La4Ti3O12", "space_group": "R-3", "lattice_lengths_A": [5.55, 5.55, 26.082], "face": "(10-14)", "cells_in_the_ending": 1, "outer_planes_before_relaxing": "LaO, O at 0.6 Å, TiO at 1.0 Å, LaO at 1.5 Å (the cut goes through a plane of La₂O₃, and leaves it partly filled, with LaO)", "on_the_relaxed_bare_face": "each element's outermost atom lies at a depth of 0.0 Å for O, 0.5 Å for La and 1.2 Å for Ti", "note": "The lattice lengths are the unstrained crystal's, and the bare levels the strained film's.", "hse06_gap_eV": 4.5, "r2scan_rvv10_gap_without_spin_orbit_coupling_eV": 3.38, "spin_orbit_coupling_included": true, "bare_ionisation_energy_eV": 6.08, "bare_electron_affinity_eV": 1.58}, "fit": "1 cell of La₄Ti₃O₁₂(10-14) on 2 of BaSrTi₂O₆(110), with [1-210] along [1-11], in 62.5 Å² and 195 atoms; the film is strained by +3.6% and +0.7% in the plane and −1.3% along its normal", "values": {"valence_offset_eV": -0.08, "conduction_offset_eV": 1.11, "work_of_separation_J_per_m2": 1.69, "shortest_distance_across_A": 1.84, "interface_dipole_eV": -1.32, "alignment": "between types I and II, as the two valence edges are nearly level"}, "standard_errors": {}, "definitions": {"valence_offset_eV": "The film's valence edge less the substrate's.", "conduction_offset_eV": "The film's conduction edge less the substrate's.", "work_of_separation_J_per_m2": "The energy to part the interface into two relaxed slabs, with the film still strained.", "shortest_distance_across_A": "The shortest distance between an atom of the substrate and one of the film.", "interface_dipole_eV": "How far joining raises the film's levels against the substrate's, from where a common vacuum level puts them."}, "search": ["the learned potential PET-MAD, with D3's dispersion, relaxed 64 placings of 4 pairs of endings, and has a work of separation of 1.80 J/m² for this one", "BaSrTi₂O₆ ends, before relaxing and in one cell of its face, in Ti₂O₄, BaSrO₂ at 2.0 Å", "La₄Ti₃O₁₂ ends, before relaxing and in one cell of its face, in LaO, O at 0.6 Å, TiO at 1.0 Å, LaO at 1.5 Å (the cut goes through a plane of La₂O₃, and leaves it partly filled, with LaO)", "BaSrTi₂O₆'s indices are on its ordered cell's axes, and its (110) is the (100) face of its parent perovskite"], "other_endings": ["in the same DFT with La₄Ti₃O₁₂ ending in O, LaO at 0.5 Å, TiO at 1.2 Å, LaO at 1.7 Å (the cut goes through a plane of La₂O₂, and leaves it partly filled, with LaO), which ranks 0.22 J/m² behind: valence offset −1.13 eV, conduction offset +0.06 eV, dipole −1.50 eV and work of separation 1.46 J/m², with a bare ionisation energy of 6.95 eV for La₄Ti₃O₁₂ and O–Ti nearest across (its joined cell's furthest atom, of O, moved 0.86 Å; less sure, for a field in a slab and the start of a reaction or of mixing)", "in the same DFT with BaSrTi₂O₆ ending in BaSrO₂, Ti₂O₄ at 2.0 Å, which ranks 0.62 J/m² behind: valence offset −0.04 eV, conduction offset +1.15 eV, dipole +1.86 eV and work of separation 1.07 J/m², with a bare ionisation energy of 4.18 eV for BaSrTi₂O₆ and Ti–O nearest across (its joined cell's furthest atom, of La, moved 0.95 Å; less sure, for a field in a slab, a rearranged bare slab and the start of a reaction or of mixing)"], "bonding": "shortest distance across 1.84 Å (O–Ti, the film's atom first); contacts within 1.17 times their covalent radii and 0.7 Å of both atoms' shortest: O–Ti 4.8 per nm² at 1.84–2.00 Å, Ti–O 1.6 per nm² at 2.10 Å, La–O 9.6 per nm² at 2.39–3.03 Å", "structure": {"cell_A": [[5.592, 0.0, 0.0], [-0.058, 11.183, 0.0], [0.0, 0.0, 51.84]], "symbols": "Ba Sr O O O Ti Ti O O O Ba Sr O O O Ti Ti O O O Ba Sr O O O Ti Ti O O O Ba Sr O O O Ti Ti O O O Ba Sr O O O Ti Ti O O O Ba Sr O O O Ti Ti O O O Ba Sr O O O Ti Ti O O O Ba Sr O O O Ti Ti O O O Ba Sr O O O Ti Ti O O O Ba Sr O O O Ti Ti O O O La O O Ti O O La O O Ti O O La O O Ti O La O O La O Ti O O La O O Ti O O La O O Ti O La O O La O Ti O O La O O Ti O O La O O Ti O La O O La O Ti O O La O O Ti O O La O O Ti O La O O La O Ti O O La O O Ti O O La O O Ti O O La", "substrate_atoms": 100, "positions_from_the_learned_potential_A": [[2.77, 2.82, 6.63], [0.0, 0.01, 6.91], [2.72, 0.03, 6.64], [5.54, 2.87, 6.64], [1.34, 4.23, 8.58], [2.76, 5.6, 8.54], [-0.01, 2.8, 8.54], [4.12, 4.24, 8.56], [1.35, 1.45, 8.56], [4.15, 1.43, 8.55], [5.57, 0.02, 10.59], [2.78, 2.81, 10.59], [5.51, 2.84, 10.57], [2.75, 0.06, 10.57], [4.13, 1.45, 12.52], [-0.01, 2.79, 12.52], [2.77, 5.59, 12.52], [1.33, 1.46, 12.52], [4.11, 4.25, 12.52], [1.32, 4.25, 12.53], [2.76, 2.82, 14.49], [5.58, 0.01, 14.49], [2.74, 0.05, 14.49], [5.53, 2.85, 14.49], [1.32, 4.25, 16.46], [2.77, 5.59, 16.47], [-0.01, 2.79, 16.47], [4.11, 4.25, 16.47], [1.33, 1.46, 16.47], [4.13, 1.45, 16.47], [5.57, 0.02, 18.44], [2.77, 2.8, 18.44], [5.52, 2.84, 18.44], [2.75, 0.06, 18.44], [4.1, 1.42, 20.47], [0.02, 2.83, 20.41], [2.81, 5.6, 20.38], [1.3, 1.45, 20.43], [4.1, 4.24, 20.39], [1.33, 4.22, 20.39], [2.79, 2.84, 22.43], [5.52, 0.01, 22.31], [2.48, 11.11, 22.33], [5.54, 2.96, 22.41], [1.28, 4.33, 24.55], [2.96, 5.75, 24.32], [0.12, 2.96, 24.38], [4.05, 4.16, 24.5], [1.2, 1.37, 24.34], [3.99, 1.25, 24.18], [2.74, 8.41, 6.63], [-0.03, 5.6, 6.91], [2.69, 5.63, 6.64], [5.51, 8.46, 6.64], [1.31, 9.82, 8.58], [2.79, 0.01, 8.54], [-0.04, 8.4, 8.54], [4.09, 9.83, 8.56], [1.32, 7.04, 8.56], [4.12, 7.03, 8.55], [5.54, 5.61, 10.59], [2.75, 8.4, 10.59], [5.48, 8.43, 10.57], [2.72, 5.65, 10.57], [4.1, 7.04, 12.52], [-0.04, 8.39, 12.52], [2.74, 11.18, 12.52], [1.3, 7.05, 12.52], [4.08, 9.84, 12.52], [1.29, 9.84, 12.53], [2.73, 8.41, 14.49], [5.56, 5.6, 14.49], [2.71, 5.64, 14.49], [5.5, 8.44, 14.49], [1.29, 9.84, 16.46], [2.74, 11.18, 16.47], [-0.04, 8.39, 16.47], [4.08, 9.84, 16.47], [1.3, 7.05, 16.47], [4.1, 7.04, 16.47], [5.54, 5.62, 18.44], [2.75, 8.39, 18.44], [5.49, 8.44, 18.44], [2.72, 5.65, 18.44], [4.1, 7.02, 20.44], [0.0, 8.4, 20.44], [2.74, 11.18, 20.33], [1.3, 7.02, 20.43], [4.07, 9.85, 20.42], [1.31, 9.8, 20.33], [2.76, 8.4, 22.38], [0.07, 5.64, 22.37], [2.69, 5.56, 22.41], [-0.01, 8.51, 22.36], [1.06, 9.9, 24.51], [2.61, 11.15, 24.12], [0.03, 8.3, 24.5], [3.9, 9.84, 24.4], [1.39, 7.0, 24.45], [4.26, 6.96, 24.04], [3.54, 4.39, 44.77], [3.57, 2.18, 45.21], [2.85, 6.88, 44.23], [3.82, 0.8, 44.04], [5.54, 7.92, 43.96], [3.55, 10.08, 44.11], [1.0, 10.07, 43.41], [5.36, 0.92, 43.12], [5.14, 4.43, 43.34], [3.87, 8.01, 43.24], [2.61, 1.01, 42.74], [2.52, 4.2, 42.8], [1.11, 6.4, 42.47], [4.14, 6.53, 41.99], [2.21, 8.61, 42.03], [4.1, 4.47, 41.68], [5.03, 8.98, 41.55], [1.2, 2.44, 41.43], [0.99, 10.94, 41.07], [4.38, 2.73, 41.08], [4.03, 0.06, 40.88], [0.25, 4.86, 40.78], [1.15, 9.29, 40.37], [2.95, 4.87, 40.18], [1.4, 7.16, 39.85], [3.97, 7.47, 39.79], [2.8, 9.62, 39.44], [2.47, 1.4, 39.46], [1.21, 5.32, 39.18], [-0.04, 9.24, 38.91], [5.21, 1.01, 38.93], [4.02, 3.33, 38.62], [0.89, 3.45, 38.64], [5.22, 5.83, 38.13], [1.23, 1.39, 38.03], [2.44, 5.5, 37.67], [3.98, 10.63, 37.42], [3.61, 7.9, 37.34], [1.56, 10.96, 37.22], [1.19, 8.24, 37.13], [2.79, 2.19, 36.89], [4.0, 6.29, 36.52], [0.01, 1.85, 36.43], [4.34, 4.24, 35.93], [1.21, 4.35, 35.93], [0.02, 6.67, 35.62], [5.22, 9.63, 35.64], [4.02, 2.37, 35.36], [2.77, 6.28, 35.09], [2.38, 9.24, 35.12], [1.24, 0.37, 34.8], [3.7, 0.49, 34.82], [2.44, 2.88, 34.31], [3.99, 9.62, 34.21], [5.25, 2.55, 33.85], [1.2, 7.68, 33.6], [0.83, 4.95, 33.52], [4.37, 8.01, 33.4], [4.01, 5.29, 33.31], [-0.05, 10.42, 33.07], [1.22, 3.34, 32.7], [2.76, 10.08, 32.61], [1.56, 1.28, 32.11], [4.02, 1.4, 32.11], [2.83, 3.72, 31.8], [2.44, 6.68, 31.83], [1.18, 10.6, 31.55], [0.01, 3.3, 31.26], [5.22, 6.32, 31.33], [4.01, 8.58, 31.0], [0.97, 8.73, 30.92], [5.13, 11.03, 30.59], [1.2, 6.61, 30.35], [2.38, 10.85, 30.02], [3.95, 4.77, 29.92], [3.63, 2.06, 29.59], [1.5, 4.98, 29.6], [1.19, 2.46, 29.18], [3.04, 7.09, 29.23], [3.94, 0.35, 28.9], [0.19, 7.21, 28.77], [4.25, 9.42, 28.6], [1.15, 9.53, 28.47], [0.14, 0.57, 28.16], [5.03, 4.39, 27.9], [3.89, 7.87, 27.68], [3.08, 0.27, 27.33], [2.37, 3.54, 27.39], [1.12, 5.94, 27.04], [3.37, 5.81, 26.32], [2.36, 8.26, 26.95], [3.87, 3.92, 26.55], [5.26, 8.17, 26.31], [5.15, 2.56, 26.13], [5.23, 0.19, 25.91]], "relaxed_positions_A": [[2.77, 2.82, 6.63], [0.0, 0.01, 6.91], [2.72, 0.03, 6.64], [5.54, 2.87, 6.64], [1.34, 4.23, 8.58], [2.76, 5.6, 8.54], [-0.01, 2.8, 8.54], [4.12, 4.24, 8.56], [1.35, 1.45, 8.56], [4.15, 1.43, 8.55], [5.57, 0.02, 10.59], [2.78, 2.81, 10.59], [5.51, 2.84, 10.57], [2.75, 0.06, 10.57], [4.13, 1.45, 12.52], [-0.01, 2.79, 12.52], [2.77, 5.59, 12.52], [1.33, 1.46, 12.52], [4.11, 4.25, 12.52], [1.32, 4.25, 12.53], [2.76, 2.82, 14.49], [5.58, 0.01, 14.49], [2.74, 0.05, 14.49], [5.53, 2.85, 14.49], [1.32, 4.25, 16.46], [2.77, 5.59, 16.47], [-0.01, 2.79, 16.47], [4.11, 4.25, 16.47], [1.33, 1.46, 16.47], [4.13, 1.45, 16.47], [5.57, 0.02, 18.44], [2.77, 2.8, 18.44], [5.52, 2.84, 18.44], [2.75, 0.06, 18.44], [4.1, 1.42, 20.47], [0.03, 2.83, 20.43], [2.82, 5.6, 20.4], [1.3, 1.44, 20.42], [4.1, 4.23, 20.39], [1.32, 4.22, 20.39], [2.79, 2.84, 22.44], [5.52, 0.01, 22.32], [2.49, 11.12, 22.34], [5.54, 2.95, 22.4], [1.29, 4.32, 24.54], [2.95, 5.75, 24.34], [0.12, 2.96, 24.39], [4.05, 4.17, 24.49], [1.2, 1.37, 24.34], [3.98, 1.26, 24.2], [2.74, 8.41, 6.63], [-0.03, 5.6, 6.91], [2.69, 5.63, 6.64], [5.51, 8.46, 6.64], [1.31, 9.82, 8.58], [2.79, 0.01, 8.54], [-0.04, 8.4, 8.54], [4.09, 9.83, 8.56], [1.32, 7.04, 8.56], [4.12, 7.03, 8.55], [5.54, 5.61, 10.59], [2.75, 8.4, 10.59], [5.48, 8.43, 10.57], [2.72, 5.65, 10.57], [4.1, 7.04, 12.52], [-0.04, 8.39, 12.52], [2.74, 11.18, 12.52], [1.3, 7.05, 12.52], [4.08, 9.84, 12.52], [1.29, 9.84, 12.53], [2.73, 8.41, 14.49], [5.56, 5.6, 14.49], [2.71, 5.64, 14.49], [5.5, 8.44, 14.49], [1.29, 9.84, 16.46], [2.74, 11.18, 16.47], [-0.04, 8.39, 16.47], [4.08, 9.84, 16.47], [1.3, 7.05, 16.47], [4.1, 7.04, 16.47], [5.54, 5.62, 18.44], [2.75, 8.39, 18.44], [5.49, 8.44, 18.44], [2.72, 5.65, 18.44], [4.1, 7.02, 20.44], [0.01, 8.4, 20.46], [2.75, 11.18, 20.34], [1.3, 7.02, 20.43], [4.07, 9.85, 20.42], [1.31, 9.81, 20.32], [2.76, 8.4, 22.39], [0.08, 5.63, 22.39], [2.7, 5.56, 22.4], [-0.01, 8.51, 22.36], [1.07, 9.9, 24.51], [2.61, 11.15, 24.14], [0.03, 8.3, 24.53], [3.91, 9.84, 24.41], [1.39, 7.0, 24.45], [4.26, 6.96, 24.04], [3.54, 4.39, 44.81], [3.57, 2.18, 45.24], [2.84, 6.87, 44.26], [3.82, 0.8, 44.08], [5.54, 7.92, 43.99], [3.55, 10.07, 44.14], [1.0, 10.06, 43.44], [5.36, 0.91, 43.16], [5.14, 4.42, 43.38], [3.87, 8.01, 43.27], [2.6, 1.01, 42.77], [2.52, 4.2, 42.83], [1.11, 6.4, 42.5], [4.13, 6.53, 42.02], [2.21, 8.6, 42.06], [4.09, 4.47, 41.71], [5.03, 8.98, 41.59], [1.2, 2.43, 41.46], [0.99, 10.94, 41.1], [4.38, 2.72, 41.11], [4.03, 0.06, 40.91], [0.25, 4.85, 40.81], [1.14, 9.29, 40.4], [2.95, 4.86, 40.21], [1.4, 7.16, 39.88], [3.97, 7.47, 39.82], [2.8, 9.62, 39.47], [2.47, 1.39, 39.49], [1.21, 5.31, 39.21], [-0.04, 9.23, 38.94], [5.21, 1.01, 38.97], [4.02, 3.32, 38.65], [0.89, 3.44, 38.67], [5.22, 5.83, 38.16], [1.23, 1.39, 38.06], [2.44, 5.49, 37.7], [3.98, 10.63, 37.45], [3.61, 7.9, 37.37], [1.56, 10.96, 37.25], [1.19, 8.23, 37.16], [2.79, 2.18, 36.92], [4.0, 6.29, 36.55], [0.01, 1.84, 36.46], [4.34, 4.23, 35.96], [1.21, 4.34, 35.96], [0.02, 6.67, 35.65], [5.22, 9.62, 35.68], [4.02, 2.36, 35.4], [2.77, 6.28, 35.13], [2.37, 9.24, 35.15], [1.24, 0.37, 34.83], [3.7, 0.49, 34.85], [2.44, 2.87, 34.34], [3.99, 9.62, 34.24], [5.25, 2.54, 33.88], [1.2, 7.67, 33.63], [0.83, 4.95, 33.55], [4.37, 8.0, 33.43], [4.0, 5.28, 33.35], [-0.05, 10.41, 33.1], [1.22, 3.33, 32.73], [2.76, 10.07, 32.65], [1.56, 1.28, 32.14], [4.02, 1.39, 32.14], [2.83, 3.71, 31.84], [2.44, 6.67, 31.86], [1.18, 10.59, 31.58], [0.01, 3.29, 31.28], [5.22, 6.32, 31.35], [4.01, 8.58, 31.04], [0.99, 8.73, 30.93], [5.15, 11.04, 30.61], [1.2, 6.6, 30.4], [2.37, 10.88, 30.04], [3.96, 4.75, 29.93], [3.65, 2.06, 29.6], [1.49, 4.98, 29.62], [1.22, 2.41, 29.27], [3.03, 7.08, 29.25], [3.96, 0.35, 28.93], [0.19, 7.21, 28.8], [4.25, 9.42, 28.63], [1.17, 9.52, 28.51], [0.15, 0.57, 28.16], [5.02, 4.38, 27.9], [3.91, 7.87, 27.72], [3.11, 0.26, 27.35], [2.37, 3.54, 27.42], [1.13, 5.92, 27.1], [3.36, 5.79, 26.31], [2.37, 8.25, 26.97], [3.86, 3.91, 26.56], [5.27, 8.18, 26.33], [5.15, 2.56, 26.13], [5.23, 0.19, 25.93]], "largest_force_eV_per_A": 0.067}, "notes_on_the_results": {"warnings": ["The slab of La₄Ti₃O₁₂ carries a field, by which its levels are put 0.18 eV lower at the interface than in its middle. The values are less sure for that.", "La₄Ti₃O₁₂'s bare levels, and so the dipole, are those of its partly filled plane, and may be far from a real surface's. So may the line-up, where the crystals hardly bond.", "The joined cell has rearranged, moving an atom of La in La₄Ti₃O₁₂ by 1.5 Å, and another search could end elsewhere.", "Alone, the slab of La₄Ti₃O₁₂ has rearranged, moving an atom of O by 1.3 Å. Its bare levels are that slab's, and the work is measured against it."]}, "run_times": ["structure search with the learned potential PET-MAD and D3 (195 atoms): 691 s on 16 vCPUs (Intel Xeon).", "r²SCAN+rVV10 potentials and edges of a bulk crystal in our DFT code, 2 runs (10 to 19 atoms): 8 to 10 s each on 16 vCPUs (AMD EPYC).", "HSE06 band edges of a bulk crystal in our DFT code (10 atoms): 11 s on 16 vCPUs (AMD EPYC).", "HSE06 band edges of a bulk crystal in our DFT code (19 atoms): 15 s on 60 vCPUs (AMD EPYC).", "r²SCAN+rVV10 relaxation of a slab in our DFT code, 7 runs (95 to 195 atoms): 139 to 972 s each on 16 vCPUs (AMD EPYC, Intel Xeon).", "r²SCAN+rVV10 single point of a slab in our DFT code, 7 runs (95 to 195 atoms): 56 to 247 s each on 16 vCPUs (AMD EPYC)."]}